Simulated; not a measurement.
{"formula": "FrSrAt3", "space_group": "Cmcm", "property": "relaxed structure and formation energy", "method": {"name": "r²SCAN+rVV10", "program": "our DFT code", "known_error": "On compounds with a large volume per atom in our tests, it missed measured formation enthalpies by 0.06 eV per atom and volumes by 1.7% on average."}, "notes": ["The values with spin–orbit coupling rest on a further run, with no atom moved. All the others leave it out. In our tests on six compounds, our DFT code and VASP differed by 0.01 eV per atom on average in the coupling's effect on the formation energy.", "The hull is built from a list of measured and predicted phases of these elements, in the same method. Most of those were relaxed by a learned potential and then loosely by DFT, which in a few left the potential's cell as it was.", "A label such as At1 counts that element's sites, in the structure's order.", "Nearly all the compounds of At and Fr from which the hull is built are copies of like elements' compounds, so a missing competing phase is likelier than usual.", "Spin–orbit coupling, left out unless a result names it, is strong in At. In our r²SCAN tests it raised four astatides' formation energies by 0.2 eV per At atom, lowered KAtF₄'s by as much, and narrowed the astatides' gaps by up to 0.9 eV.", "Astatine and francium have no stable isotopes, so this crystal is radioactive.", "The gap in r²SCAN+rVV10 is typically 20 to 30% too narrow, by our tests.", "With spin–orbit coupling a gap in r²SCAN+rVV10 is usually too narrow, so it needn't be nearer the real one than the gap without."], "structure": {"cell": {"a": 4.918, "b": 15.995, "c": 12.89}, "sites": [["Fr", "4c", 0, 0.2504, 0.25], ["Sr", "4a", 0, 0, 0], ["At", "4c", 0, 0.9481, 0.25], ["At", "8f", 0, 0.3593, 0.5422]], "relaxed_in": "r²SCAN+rVV10", "before_relaxation": {"source": "a guess, made by putting other elements into another crystal's structure, with its cell estimated from like compounds, by learned potentials and a fit to DFT's volumes", "space_group": "Cmcm", "cell": {"a": 4.868, "b": 16.152, "c": 13.385}, "sites": [["Fr", "4c", 0, 0.2481, 0.25], ["Sr", "4a", 0, 0, 0], ["At", "4c", 0, 0.963, 0.25], ["At", "8f", 0, 0.3558, 0.5297]]}}, "values": {"formation_energy_eV_per_atom": -1.64, "energy_above_hull_meV_per_atom": 0, "band_gap_eV": 3.32, "gap_is_direct": true, "least_direct_gap_eV": 3.32, "density_g_per_cm3": 6.16, "volume_Å3_per_atom": 50.7, "magnetic_order": "none", "formation_energy_with_spin_orbit_eV_per_atom": -1.509, "band_gap_with_spin_orbit_eV": 2.48, "least_direct_gap_with_spin_orbit_eV": 2.48, "dimensions_of_bonding": 3, "is_polar": false, "nearest_neighbours_Å": {"Sr–At": 3.33, "Fr–At": 4.01}, "neighbours": {"Fr": "9 At (8 at 4.01 to 4.15 and 1 at 4.84 Å)", "Sr": "6 At (2 at 3.33 and 4 at 3.38 Å) [SrAt₆ octahedron, angles 87 to 93°]", "At1": "2 Sr at 3.33 Å (151° apart) and 3 Fr (2 at 4.01 and 1 at 4.84 Å)", "At2": "2 Sr at 3.38 Å (93° apart) and 3 Fr (2 at 4.04 and 1 at 4.15 Å)"}, "lowest_mixture_of_other_formulas": [{"formula": "FrSr2At5", "space_group": "P2_1/c", "share_of_atoms": 0.8, "formation_energy_eV_per_atom": -1.659, "structure_is_by_analogy": true}, {"formula": "FrAt", "space_group": "Pm-3m", "share_of_atoms": 0.2, "formation_energy_eV_per_atom": -1.557, "structure_is_by_analogy": true}], "energy_above_that_mixture_meV_per_atom": -1}, "notes_on_the_results": {"notes": ["DFT reaches this structure both by itself and after a learned potential has taken the relaxation's first steps. No distortion of lower symmetry was looked for, except any that an order of spins or orbitals brings, so the crystal may be unstable against one.", "The formation energy is relative to bcc Fr (a calculated form, as the solid has never been made), fcc Sr (ferromagnetic in r²SCAN+rVV10, unlike the real metal; the moments lower that metal by about 8 meV per Sr atom) and solid At₂ (a calculated form, as the solid has never been made).", "Another structure of this formula, one built by analogy with a form of CsMgI₃, in space group P6_3/mmc, lies 33 meV per atom above the crystal.", "No moments survive from a start with parallel spins.", "The band gap is direct, at Γ."]}, "run_times": {"relaxation_and_ground_state": ["The learned potential PET-MAD, first guess at the structure, which DFT may not use (10 atoms): 12 s on 4 vCPUs (Intel Xeon).", "Our DFT code, r²SCAN+rVV10 single point, 3 runs (10 atoms): from 35 s (12 k-points) to 3.5 min (24 k-points, spin-polarised) on 4 vCPUs (Intel Xeon), summing to 7.6 min.", "Our DFT code, r²SCAN+rVV10 relaxation, 2 runs (10 atoms): 48 s (96 k-points, 2 steps) and 7.2 min (24 k-points, 24 steps) on 16 vCPUs (Intel Xeon).", "Our DFT code, r²SCAN+rVV10 relaxation (10 atoms, 12 k-points, 7 steps): 3.0 min on 4 vCPUs (Intel Xeon).", "Our DFT code, r²SCAN+rVV10 single point with band energies (10 atoms, 24 k-points, bands at 48 k-points): 29 s on 16 vCPUs (Intel Xeon).", "Our DFT code, r²SCAN+rVV10 single point with band energies (10 atoms, 24 k-points, bands at 4 k-points): 47 s on 4 vCPUs (Intel Xeon).", "Our DFT code, r²SCAN+rVV10+SOC single point with band energies, 2 runs (10 atoms, 12 k-points): 80 s (bands at 7 k-points) and 18 min (with a search for the band edges over many further k-points) on 16 vCPUs (Intel Xeon).", "Together these used 8.1 vCPU-hours."]}}